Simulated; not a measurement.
{"material": "Pnnm Bi₂O₂S(110) on Fm-3m Cs₂ZrCl₆(111)", "family": "junctions of semiconductors and insulators", "design": {"substrate": "Cs2ZrCl6", "film": "Bi2O2S", "fit": 1}, "method": "One abrupt interface between two stoichiometric slabs in vacuum, at 0 K, with the film strained to the substrate. Indices are on the axes of each space group's standard setting. Each crystal was relaxed beforehand in r²SCAN+rVV10 in VASP. The learned potential PET-MAD ranked its faces and endings, and with D3 chose the arrangement, and but for magnetic metals and some other magnets set the film's thinning and inner displacements and each slab's far face, which DFT holds as they are. r²SCAN+rVV10 in our DFT code (PAW, 480 eV, dipole correction) relaxed up to 6 Å on each side of the interface, and the same atoms of each slab alone, for up to three pairs of endings. The values are those of the pair with the highest work of separation less the cost of its two cuts, which is the potential's less what the bare slabs gain in DFT. Band edges are those of the unstrained bulk crystals in HSE06, plus any spin–orbit shift, lined up by the atoms' potentials in each slab's middle, and followed to the interface along any field there. The spin–orbit shifts of Bi₂O₂S are HSE06's own, on that build. They're how far the whole zone's edges move, against the mean potential, when the coupling is turned on. The spin–orbit shifts of Cs₂ZrCl₆ are from r²SCAN in VASP.", "check_against_measurements": {"summary": "The valence offsets were compared with published measurements on 103 pairs, whatever face was measured, and the conduction offsets on 40, many of them derived from measured gaps. They were 0.91 and 0.93 eV off (root mean square). Half of the valence offsets were within 0.38 eV, but 19 missed by over 1 eV, and the worst by 3.9 eV. Sorted afterwards, those with a face that is said to be made neutral by a partly filled plane, or with a warning of a field, did no better than predicting no change, and those with a gap of over 6 eV were about 1.2 eV off. The work and the dipole are unchecked. About a fifth of the library was added after this comparison: most of its magnets, ordered alloys and semimetals, every crystal of over 24 atoms, and those with Pr, Nd or a noble gas.", "properties": {"valence offset": {"bar": "missed, with a mean error in a change of 0.92 eV, against a bar of 0.35 and 1.76 for predicting no change", "least_change_taken_as_resolved": "0.95 eV"}, "conduction offset": {"bar": "missed, with a mean error in a change of 0.70 eV, against a bar of 0.35 and 1.42 for predicting no change", "least_change_taken_as_resolved": "0.95 eV"}}}, "known_limit": "Our DFT code often warns that a k-mesh, which is shifted off Γ, lacks the crystal's symmetry. For 107 bulk crystals with that warning, the HSE06 gaps were within 0.1 eV of VASP's. Its effect on the slabs is untested.", "warnings": ["Nothing tests how far the two crystals would react in time, or whether this interface could be grown. Other faces, endings or oxygen contents can give very different values."], "caution": "Some of these results are doubtful; see the notes after them.", "substrate": {"formula": "Cs2ZrCl6", "space_group": "Fm-3m", "lattice_lengths_A": [10.317, 10.317, 10.317], "face": "(111)", "cells_in_the_ending": 1, "outer_planes_before_relaxing": "CsCl₃, Zr at 1.5 Å, CsCl₃ at 2.9 Å", "on_the_relaxed_bare_face": "each element's outermost atom lies at a depth of 0.0 Å for Cl, 0.1 Å for Cs and 1.4 Å for Zr", "hse06_gap_eV": 4.92, "r2scan_rvv10_gap_without_spin_orbit_coupling_eV": 4.04, "spin_orbit_coupling_included": true, "bare_ionisation_energy_eV": 7.65, "bare_electron_affinity_eV": 2.73}, "film": {"formula": "Bi2O2S", "space_group": "Pnnm", "lattice_lengths_A": [3.871, 11.922, 3.836], "face": "(110)", "cells_in_the_ending": 1, "outer_planes_before_relaxing": "Bi, BiO at 0.5 Å, O at 0.9 Å, S₂ at 1.6 Å", "on_the_relaxed_bare_face": "each element's outermost atom lies at a depth of 0.0 Å for Bi, 0.1 Å for O and 1.2 Å for S", "note": "The lattice lengths are the unstrained crystal's, and the bare levels the strained film's.", "hse06_gap_eV": 1.23, "r2scan_rvv10_gap_without_spin_orbit_coupling_eV": 1.17, "spin_orbit_coupling_included": true, "bare_ionisation_energy_eV": 5.03, "bare_electron_affinity_eV": 3.8}, "fit": "2 cells of Bi₂O₂S(110) on 2 of Cs₂ZrCl₆(111), with [001] along [10-1], in 92.2 Å² and 192 atoms; the film is strained by +0.8% and −4.9% in the plane and +2.2% along its normal", "values": {"valence_offset_eV": 2.44, "conduction_offset_eV": -1.26, "work_of_separation_J_per_m2": 0.37, "shortest_distance_across_A": 3.07, "interface_dipole_eV": -0.18, "alignment": "straddling (type I), with the lower conduction edge in Bi₂O₂S and the higher valence edge in Bi₂O₂S"}, "standard_errors": {}, "definitions": {"valence_offset_eV": "The film's valence edge less the substrate's.", "conduction_offset_eV": "The film's conduction edge less the substrate's.", "work_of_separation_J_per_m2": "The energy to part the interface into two relaxed slabs, with the film still strained.", "shortest_distance_across_A": "The shortest distance between an atom of the substrate and one of the film.", "interface_dipole_eV": "How far joining raises the film's levels against the substrate's, from where a common vacuum level puts them."}, "search": ["the learned potential PET-MAD, with D3's dispersion, relaxed 32 placings, and has a work of separation of 0.38 J/m² for this one", "Cs₂ZrCl₆ ends, before relaxing and in one cell of its face, in CsCl₃, Zr at 1.5 Å, CsCl₃ at 2.9 Å", "Bi₂O₂S ends, before relaxing and in one cell of its face, in Bi, BiO at 0.5 Å, O at 0.9 Å, S₂ at 1.6 Å"], "other_endings": [], "bonding": "shortest distance across 3.07 Å (O–Cs, the film's atom first); contacts within 1.17 times their covalent radii and 0.7 Å of both atoms' shortest: O–Cs 3.3 per nm² at 3.07–3.29 Å, S–Cs 1.1 per nm² at 3.79 Å, Bi–Cs 1.1 per nm² at 3.91 Å", "structure": {"cell_A": [[7.295, 0.0, 0.0], [0.0, 12.636, 0.0], [0.0, 0.0, 60.48]], "symbols": "Cs Cl Cl Cl Zr Cl Cl Cl Cs Cs Cl Cl Cl Zr Cl Cl Cl Cs Cs Cl Cl Cl Zr Cl Cl Cl Cs Cs Cl Cl Cl Zr Cl Cl Cl Cs Cs Cl Cl Cl Zr Cl Cl Cl Cs Cs Cl Cl Cl Zr Cl Cl Cl Cs Cs Cl Cl Cl Zr Cl Cl Cl Cs Cs Cl Cl Cl Zr Cl Cl Cl Cs Bi O Bi O S S O Bi O Bi Bi O Bi O S S O Bi O Bi Bi O Bi O S S O Bi O Bi Bi O Bi O S S O Bi O Bi Bi O Bi O S S O Bi O Bi Bi O Bi O S S O Bi O Bi Bi O Bi O S S O Bi O Bi Bi O Bi O S S O Bi O Bi Bi O Bi O S S O Bi O Bi Bi O Bi O S S O Bi O Bi Bi O Bi O S S O Bi O Bi Bi O Bi O S S O Bi O Bi", "substrate_atoms": 72, "positions_from_the_learned_potential_A": [[0.0, 4.21, 7.84], [5.53, 1.02, 7.79], [3.65, 4.29, 7.78], [1.76, 1.02, 7.79], [3.65, 6.32, 9.18], [5.38, 5.32, 10.64], [7.29, 2.01, 10.65], [1.91, 5.32, 10.64], [3.65, 2.11, 10.75], [3.65, 6.32, 13.73], [1.9, 3.12, 13.79], [3.65, 0.09, 13.79], [5.4, 3.12, 13.79], [3.65, 2.11, 15.22], [5.4, 1.1, 16.65], [3.65, 4.13, 16.65], [1.9, 1.1, 16.65], [0.0, 4.21, 16.71], [3.65, 2.11, 19.69], [5.55, 5.22, 19.75], [7.3, 2.19, 19.75], [1.75, 5.22, 19.75], [0.0, 4.21, 21.18], [1.75, 3.2, 22.6], [0.0, 6.23, 22.6], [5.55, 3.2, 22.6], [3.65, 6.32, 22.67], [7.29, 4.18, 25.61], [5.54, 1.05, 25.95], [3.63, 4.36, 25.67], [1.75, 1.04, 25.93], [7.3, 12.53, 27.21], [5.41, 5.1, 28.51], [0.0, 1.63, 28.95], [1.86, 5.1, 28.52], [3.65, 1.98, 29.16], [3.65, 10.53, 7.84], [1.88, 7.34, 7.79], [7.29, 10.61, 7.78], [5.4, 7.34, 7.79], [7.29, 0.0, 9.18], [1.73, 11.64, 10.64], [3.65, 8.32, 10.65], [5.56, 11.63, 10.64], [0.0, 8.43, 10.75], [0.0, 12.64, 13.73], [5.55, 9.43, 13.79], [0.0, 6.4, 13.79], [1.75, 9.43, 13.79], [7.3, 8.42, 15.22], [1.75, 7.41, 16.65], [7.3, 10.44, 16.65], [5.55, 7.41, 16.65], [3.65, 10.53, 16.71], [7.3, 8.42, 19.69], [1.9, 11.54, 19.75], [3.65, 8.51, 19.75], [5.4, 11.54, 19.75], [3.65, 10.53, 21.18], [5.4, 9.52, 22.6], [3.65, 12.55, 22.6], [1.9, 9.52, 22.6], [0.0, 12.64, 22.67], [3.65, 10.53, 25.57], [1.88, 7.41, 25.9], [7.29, 10.66, 25.62], [5.4, 7.4, 25.9], [3.64, 6.3, 27.18], [1.78, 11.29, 28.48], [3.64, 8.03, 28.92], [5.51, 11.3, 28.48], [7.29, 8.23, 29.19], [3.63, 1.89, 52.7], [5.46, 3.29, 52.61], [5.46, 8.28, 52.44], [3.63, 9.57, 52.26], [3.64, 6.41, 51.31], [5.46, 0.17, 51.43], [3.63, 2.81, 50.74], [5.46, 4.16, 50.6], [5.46, 9.07, 50.43], [3.63, 10.32, 50.12], [3.64, 1.1, 49.14], [5.46, 2.47, 48.8], [5.46, 7.34, 48.71], [3.63, 8.72, 48.47], [3.63, 5.28, 47.69], [5.46, 11.59, 47.7], [3.64, 1.83, 46.98], [5.46, 3.15, 46.65], [5.46, 8.02, 46.57], [3.64, 9.28, 46.07], [3.64, 0.08, 45.56], [5.46, 1.34, 45.06], [5.46, 6.22, 44.98], [3.64, 7.53, 44.65], [3.63, 4.07, 43.93], [5.46, 10.39, 43.93], [3.64, 0.62, 43.22], [5.46, 1.94, 42.89], [5.46, 6.81, 42.81], [3.64, 8.08, 42.31], [3.64, 11.52, 41.8], [5.46, 0.14, 41.3], [5.46, 5.01, 41.22], [3.64, 6.33, 40.89], [3.63, 2.87, 40.17], [5.46, 9.18, 40.17], [3.64, 12.06, 39.46], [5.46, 0.74, 39.13], [5.46, 5.61, 39.04], [3.64, 6.87, 38.54], [3.64, 10.31, 38.03], [5.46, 11.57, 37.53], [5.46, 3.81, 37.45], [3.64, 5.12, 37.12], [3.63, 1.66, 36.53], [5.46, 7.91, 36.39], [3.64, 10.87, 35.63], [5.47, 12.25, 35.41], [5.46, 4.48, 35.31], [3.64, 5.85, 34.98], [3.64, 9.27, 33.96], [5.48, 10.51, 33.7], [5.44, 2.78, 33.51], [3.64, 4.15, 33.36], [3.64, 0.59, 32.76], [5.49, 6.78, 32.61], [3.64, 10.06, 31.86], [5.47, 11.35, 31.67], [5.46, 3.53, 31.49], [3.63, 5.22, 31.45], [7.28, 1.89, 52.7], [1.81, 3.29, 52.61], [1.81, 8.28, 52.44], [7.28, 9.57, 52.26], [7.29, 6.41, 51.31], [1.81, 0.17, 51.43], [7.28, 2.81, 50.74], [1.81, 4.16, 50.6], [1.81, 9.07, 50.43], [7.28, 10.32, 50.12], [7.29, 1.1, 49.14], [1.81, 2.47, 48.8], [1.81, 7.34, 48.71], [7.28, 8.72, 48.47], [7.28, 5.28, 47.69], [1.81, 11.59, 47.7], [7.28, 1.83, 46.98], [1.81, 3.15, 46.65], [1.81, 8.02, 46.57], [7.28, 9.28, 46.07], [7.29, 0.08, 45.56], [1.81, 1.34, 45.06], [1.81, 6.22, 44.98], [7.28, 7.53, 44.65], [7.28, 4.07, 43.93], [1.81, 10.39, 43.93], [7.28, 0.62, 43.22], [1.81, 1.94, 42.89], [1.81, 6.81, 42.81], [7.28, 8.08, 42.31], [7.29, 11.52, 41.8], [1.81, 0.14, 41.3], [1.81, 5.01, 41.22], [7.28, 6.33, 40.89], [7.28, 2.87, 40.17], [1.81, 9.18, 40.17], [7.28, 12.06, 39.46], [1.81, 0.74, 39.13], [1.81, 5.61, 39.04], [7.28, 6.87, 38.54], [7.29, 10.31, 38.03], [1.81, 11.57, 37.53], [1.81, 3.81, 37.45], [7.28, 5.12, 37.12], [7.28, 1.65, 36.56], [1.81, 7.91, 36.39], [7.28, 10.86, 35.65], [1.81, 12.25, 35.41], [1.81, 4.48, 35.31], [7.29, 5.82, 34.95], [7.28, 9.27, 33.99], [1.8, 10.51, 33.7], [1.83, 2.79, 33.52], [7.28, 4.09, 33.36], [7.28, 0.52, 32.91], [1.78, 6.79, 32.61], [7.29, 9.99, 31.8], [1.8, 11.35, 31.67], [1.81, 3.54, 31.49], [7.28, 4.81, 31.31]], "relaxed_positions_A": [[0.0, 4.21, 7.84], [5.53, 1.02, 7.79], [3.65, 4.29, 7.78], [1.76, 1.02, 7.79], [3.65, 6.32, 9.18], [5.38, 5.32, 10.64], [7.29, 2.01, 10.65], [1.91, 5.32, 10.64], [3.65, 2.11, 10.75], [3.65, 6.32, 13.73], [1.9, 3.12, 13.79], [3.65, 0.09, 13.79], [5.4, 3.12, 13.79], [3.65, 2.11, 15.22], [5.4, 1.1, 16.65], [3.65, 4.13, 16.65], [1.9, 1.1, 16.65], [0.0, 4.21, 16.71], [3.65, 2.11, 19.69], [5.55, 5.22, 19.75], [7.3, 2.19, 19.75], [1.75, 5.22, 19.75], [0.0, 4.21, 21.18], [1.75, 3.2, 22.6], [0.0, 6.23, 22.6], [5.55, 3.2, 22.6], [3.65, 6.32, 22.67], [7.29, 4.19, 25.63], [5.54, 1.05, 25.88], [3.64, 4.35, 25.63], [1.75, 1.05, 25.88], [7.29, 12.55, 27.17], [5.42, 5.1, 28.48], [-0.0, 1.67, 28.89], [1.86, 5.1, 28.48], [3.64, 1.99, 29.21], [3.65, 10.53, 7.84], [1.88, 7.34, 7.79], [7.29, 10.61, 7.78], [5.4, 7.34, 7.79], [7.29, 0.0, 9.18], [1.73, 11.64, 10.64], [3.65, 8.32, 10.65], [5.56, 11.63, 10.64], [0.0, 8.43, 10.75], [0.0, 12.64, 13.73], [5.55, 9.43, 13.79], [0.0, 6.4, 13.79], [1.75, 9.43, 13.79], [7.3, 8.42, 15.22], [1.75, 7.41, 16.65], [7.3, 10.44, 16.65], [5.55, 7.41, 16.65], [3.65, 10.53, 16.71], [7.3, 8.42, 19.69], [1.9, 11.54, 19.75], [3.65, 8.51, 19.75], [5.4, 11.54, 19.75], [3.65, 10.53, 21.18], [5.4, 9.52, 22.6], [3.65, 12.55, 22.6], [1.9, 9.52, 22.6], [0.0, 12.64, 22.67], [3.65, 10.52, 25.59], [1.88, 7.39, 25.85], [7.29, 10.67, 25.58], [5.4, 7.39, 25.85], [3.64, 6.29, 27.16], [1.78, 11.32, 28.43], [3.64, 8.05, 28.87], [5.51, 11.32, 28.43], [7.29, 8.23, 29.27], [3.63, 1.9, 52.71], [5.46, 3.29, 52.63], [5.46, 8.28, 52.46], [3.63, 9.58, 52.27], [3.64, 6.42, 51.32], [5.46, 0.17, 51.45], [3.63, 2.82, 50.76], [5.46, 4.16, 50.62], [5.46, 9.08, 50.44], [3.63, 10.33, 50.13], [3.64, 1.11, 49.15], [5.46, 2.47, 48.81], [5.46, 7.35, 48.72], [3.63, 8.73, 48.48], [3.63, 5.28, 47.71], [5.46, 11.6, 47.71], [3.64, 1.84, 47.0], [5.46, 3.16, 46.67], [5.46, 8.02, 46.58], [3.64, 9.29, 46.08], [3.64, 0.09, 45.57], [5.46, 1.35, 45.07], [5.46, 6.23, 44.99], [3.64, 7.54, 44.66], [3.63, 4.08, 43.94], [5.46, 10.39, 43.95], [3.64, 0.63, 43.23], [5.46, 1.95, 42.9], [5.46, 6.82, 42.82], [3.64, 8.08, 42.32], [3.64, 11.52, 41.81], [5.46, 0.14, 41.31], [5.46, 5.02, 41.23], [3.64, 6.33, 40.9], [3.63, 2.87, 40.18], [5.46, 9.19, 40.18], [3.64, 12.06, 39.47], [5.46, 0.75, 39.14], [5.46, 5.61, 39.06], [3.64, 6.88, 38.56], [3.64, 10.32, 38.05], [5.46, 11.57, 37.55], [5.46, 3.82, 37.47], [3.64, 5.13, 37.14], [3.64, 1.66, 36.52], [5.46, 7.88, 36.38], [3.64, 10.87, 35.63], [5.47, 12.25, 35.43], [5.46, 4.48, 35.32], [3.64, 5.84, 35.0], [3.64, 9.29, 33.96], [5.48, 10.51, 33.69], [5.44, 2.79, 33.5], [3.64, 4.14, 33.34], [3.64, 0.56, 32.72], [5.5, 6.76, 32.55], [3.64, 10.04, 31.86], [5.47, 11.33, 31.67], [5.47, 3.52, 31.48], [3.64, 5.21, 31.44], [7.28, 1.9, 52.71], [1.81, 3.29, 52.63], [1.81, 8.28, 52.46], [7.28, 9.58, 52.27], [7.29, 6.42, 51.32], [1.81, 0.17, 51.45], [7.28, 2.82, 50.76], [1.81, 4.16, 50.62], [1.81, 9.08, 50.44], [7.28, 10.33, 50.13], [7.29, 1.11, 49.15], [1.81, 2.47, 48.81], [1.81, 7.35, 48.72], [7.28, 8.73, 48.48], [7.28, 5.28, 47.71], [1.81, 11.6, 47.71], [7.28, 1.84, 47.0], [1.81, 3.16, 46.67], [1.81, 8.02, 46.58], [7.28, 9.29, 46.08], [7.29, 0.09, 45.57], [1.81, 1.35, 45.07], [1.81, 6.23, 44.99], [7.28, 7.54, 44.66], [7.28, 4.08, 43.94], [1.81, 10.39, 43.95], [7.28, 0.63, 43.23], [1.81, 1.95, 42.9], [1.81, 6.82, 42.82], [7.28, 8.08, 42.32], [7.29, 11.52, 41.81], [1.81, 0.14, 41.31], [1.81, 5.02, 41.23], [7.28, 6.33, 40.9], [7.28, 2.87, 40.18], [1.81, 9.19, 40.18], [7.28, 12.06, 39.47], [1.81, 0.75, 39.14], [1.81, 5.61, 39.06], [7.28, 6.88, 38.56], [7.29, 10.32, 38.05], [1.81, 11.57, 37.55], [1.81, 3.82, 37.47], [7.28, 5.13, 37.14], [7.28, 1.65, 36.54], [1.81, 7.88, 36.38], [7.28, 10.86, 35.65], [1.81, 12.25, 35.43], [1.81, 4.48, 35.32], [7.28, 5.82, 34.97], [7.28, 9.28, 33.99], [1.8, 10.51, 33.69], [1.83, 2.79, 33.5], [7.28, 4.08, 33.36], [7.28, 0.5, 32.86], [1.77, 6.76, 32.55], [7.28, 9.96, 31.8], [1.8, 11.33, 31.67], [1.81, 3.52, 31.48], [7.28, 4.8, 31.31]], "largest_force_eV_per_A": 0.049}, "notes_on_the_results": {"warnings": ["The comparison with measurements had no search of the whole zone, and took every spin–orbit shift from r²SCAN, so it doesn't test how the edges of Bi₂O₂S are found here."]}, "run_times": ["structure search with the learned potential PET-MAD and D3 (192 atoms): 582 s on 16 vCPUs (AMD EPYC).", "r²SCAN+rVV10 potentials and edges of a bulk crystal in our DFT code, 2 runs (9 to 10 atoms): 5 to 8 s each on 16 vCPUs (AMD EPYC).", "HSE06 band edges of a bulk crystal in our DFT code, 2 runs (9 to 10 atoms): 10 to 12 s each on 16 vCPUs (AMD EPYC).", "r²SCAN+rVV10 relaxation of a slab in our DFT code, 3 runs (72 to 192 atoms): 45 to 1,106 s each on 16 vCPUs (Intel Xeon).", "r²SCAN+rVV10 single point of a slab in our DFT code, 3 runs (72 to 192 atoms): 98 to 398 s each on 16 vCPUs (Intel Xeon).", "HSE06 band edges of Cs₂ZrCl₆, at listed points and over the zone, in our DFT code (9 atoms): 13 s on 16 vCPUs (Intel Xeon).", "HSE06 band edges of Bi₂O₂S, at listed points and over the zone, in our DFT code (10 atoms): 16 s on 16 vCPUs (AMD EPYC).", "HSE06 band edges of Bi₂O₂S over the zone, without and with spin–orbit coupling, each started from r²SCAN, in our DFT code (10 atoms): 203 s on 16 vCPUs (Intel Xeon)."]}